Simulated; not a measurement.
{"formula": "Ba7Ag(BO3)6", "space_group": "P-1", "property": "band gap", "method": {"name": "HSE06, without phonons or spin–orbit coupling", "program": "dft", "known_error": "We have no test on such magnets, and in our tests on 44 magnetic insulators of 3d metals HSE06 missed the measured gap by 0.7 eV on average."}, "notes": ["The least direct gap is taken within one spin.", "HSE06's band edges were sought on its k-mesh, at points where the ground state's bands lie at or near their edges, and where its own levels pointed to a narrower gap. So a place that symmetry doesn't fix is usually taken from those bands, and is only rough.", "Coordinates of k are in the reciprocal axes of the conventional cell.", "The remaining notes are on the crystal's structure and ground state.", "r²SCAN can choose the wrong magnetic order, or give one to a crystal that really has none."], "caution": "The crystal's structure or ground state is in some doubt; see the notes after the results.", "structure": {"cell": {"a": 8.102, "b": 8.13, "c": 8.47, "alpha": 106.38, "beta": 105.25, "gamma": 105.46}, "sites": [["Ag", "1a", 0, 0, 0], ["Ba", "1h", 0.5, 0.5, 0.5], ["Ba", "2i", 0.1569, 0.7754, 0.6682], ["Ba", "2i", 0.2338, 0.3409, 0.8431], ["Ba", "2i", 0.3282, 0.8418, 0.2296], ["B", "2i", 0.1198, 0.4371, 0.1904], ["B", "2i", 0.1933, 0.1127, 0.4607], ["B", "2i", 0.4373, 0.1906, 0.1085], ["O", "2i", 0.0147, 0.7389, 0.9265], ["O", "2i", 0.0562, 0.5484, 0.2925], ["O", "2i", 0.0694, 0.9767, 0.3009], ["O", "2i", 0.1942, 0.2885, 0.5082], ["O", "2i", 0.258, 0.0793, 0.9816], ["O", "2i", 0.2933, 0.4922, 0.19], ["O", "2i", 0.3107, 0.0626, 0.5702], ["O", "2i", 0.4476, 0.7167, 0.9565], ["O", "2i", 0.4905, 0.1916, 0.275]], "relaxed_in": "r²SCAN", "starting_structure": "a guess, made by putting other elements into another crystal's structure, and relaxing or resizing it with learned potentials"}, "values": {"band_gap_eV": 0.37, "gap_type": "indirect, but nearly direct", "valence_top_at": "zone-boundary point k = (0.5, −0.5, 0.5)", "conduction_bottom_at": "near k = (0.12, 0.28, −0.16)", "least_direct_gap_eV": 0.38, "least_direct_gap_at": "near k = (0.12, 0.28, −0.16)", "sizes_of_the_largest_moments_within_atomic_spheres_μB": {"O": 0.19}}, "ground_state": {"method": "r²SCAN", "program": "dft", "energy_above_hull_meV_per_atom": 12, "band_gap_eV": 0.16, "magnetic_order": "ferromagnetic", "kind_of_order_is_decided_in_this_method": false}, "notes_on_the_results": {"notes": ["Both edges belong to the minority spin.", "The remaining notes are on the crystal's structure and ground state.", "The crystal's relaxation began in space group R-3 with 32 atoms in the primitive cell, and didn't keep that symmetry.", "The magnetic order is undecided, since the lowest states are too close to rank with confidence."]}, "run_times": {"this_property": ["HSE06 single point with band energies, 2 runs (32 atoms, 18 k-points, spin-polarised): 2.3 min (bands at 11 k-points) and 2.8 min (bands at 14 k-points) on 16 vCPUs (AMD EPYC).", "PBEsol+U single point (32 atoms, 8 k-points, spin-polarised): 21 s on 4 vCPUs (AMD EPYC).", "HSE06 single point (32 atoms, 18 k-points, spin-polarised): 9.7 min on 16 vCPUs (AMD EPYC).", "Together these used 4.0 vCPU-hours."]}}